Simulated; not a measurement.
{"material": "Pmmn RuB₂(110) on I4/mmm K₂HgO₂(001)", "family": "metals on semiconductors and insulators", "design": {"substrate": "K2HgO2", "film": "RuB2", "fit": 1}, "method": "One abrupt interface between two stoichiometric slabs in vacuum, at 0 K, with the film strained to the substrate. Indices are on the axes of each space group's standard setting. Each crystal was relaxed beforehand in r²SCAN+rVV10 in VASP. The learned potential PET-MAD ranked its faces and endings, and with D3 chose the arrangement, and but for magnetic metals and some other magnets set the film's thinning and inner displacements and each slab's far face, which DFT holds as they are. r²SCAN+rVV10 in our DFT code (PAW, 480 eV, dipole correction) relaxed up to 6 Å on each side of the interface, and the same atoms of each slab alone, for up to three pairs of endings. The values are those of the pair with the highest work of separation less the cost of its two cuts, which is the potential's less what the bare slabs gain in DFT. Band edges are those of the unstrained bulk crystals in HSE06, plus any spin–orbit shift from r²SCAN in VASP, lined up by the atoms' potentials in each slab's middle, and followed to the interface along any field there.", "check_against_measurements": {"summary": "The barriers were compared with published measurements on 249 pairs, whatever face was measured and with a pair's two barriers related by its measured gap, and were 0.45 eV off for electrons and 0.53 for holes (root mean square), with the largest misses on wide gaps. Their differences between two substrates under one metal beat predicting none, though for electrons only narrowly without the gaps of over 5 eV, but those between two metals on one substrate didn't: they were 0.44 eV off against 0.38, though 70% of those measured at 0.2 eV or more had the right sign. The works were compared with those of 62 pairs, mostly from liquid drops on ceramics or glass and then raised by 28% (the median by which the solid metals' calculated surface energies exceed their liquids' measured surface tensions), and were 0.76 J/m² too high on average, most of all on nitrides, SiC and diamond, and their differences were worse than predicting none (1.04 against 0.54 J/m²). The dipole is unchecked. Where two metals' barriers were calculated to differ by 0.65 eV or more, the measured difference was typically a third of that, so a ranking of metals is the calculation's, and may not hold in real contacts. The 25 electron barriers that were calculated at 0.6 eV or less, with 1.5 eV or more for holes, were 0.5 eV too low on average. About a fifth of the library was added after this comparison: most of its magnets, ordered alloys and semimetals, every crystal of over 24 atoms, and those with Pr, Nd or a noble gas. Eleven electron barriers with those metals, seven of them Cr's, were then 0.77 eV off, or 0.43 without Cr on BN, which was 2.2 eV too low. Three more were stopped unfinished.", "properties": {"electron barrier": {"bar": "missed, with an error in a change of substrate of 0.63 eV, against a bar of 0.40 and 1.31 for predicting no change", "least_change_taken_as_resolved": "0.65 eV"}, "hole barrier": {"bar": "missed, with an error in a change of substrate of 0.80 eV, against a bar of 0.40 and 1.71 for predicting no change", "least_change_taken_as_resolved": "0.8 eV"}}, "failed": {"a barrier's change between two metals on one substrate": "an error of 0.44 eV, against a bar of 0.40 and 0.38 for predicting no change", "work of separation": "an error in a change of 1.04 J/m², against a bar of 0.45 and 0.54 for predicting no change"}}, "known_limit": "Against measurements of liquid metals on crystals with a gap, this method's works of separation did worse than predicting no change. They are those of ideal, clean faces, and can be many times the measured ones, above all on diamond, SiC and nitrides. Our DFT code often warns that a k-mesh, which is shifted off Γ, lacks the crystal's symmetry. For 107 bulk crystals with that warning, the HSE06 gaps were within 0.1 eV of VASP's. Its effect on the slabs is untested.", "warnings": ["Nothing tests how far the two crystals would react in time, or whether this interface could be grown. Other faces, endings or oxygen contents can give very different values."], "substrate": {"formula": "K2HgO2", "space_group": "I4/mmm", "lattice_lengths_A": [3.856, 3.856, 13.988], "face": "(001)", "cells_in_the_ending": 1, "outer_planes_before_relaxing": "K, O at 0.4 Å, Hg at 2.4 Å", "on_the_relaxed_bare_face": "each element's outermost atom lies at a depth of 0.0 Å for K, 0.4 Å for O and 2.4 Å for Hg", "hse06_gap_eV": 3.29, "r2scan_rvv10_gap_without_spin_orbit_coupling_eV": 2.36, "spin_orbit_coupling_included": true, "bare_ionisation_energy_eV": 3.85, "bare_electron_affinity_eV": 0.56}, "film": {"formula": "RuB2", "space_group": "Pmmn", "lattice_lengths_A": [2.861, 4.645, 4.038], "face": "(110)", "cells_in_the_ending": 1, "outer_planes_before_relaxing": "B₂, Ru₂ at 0.5 Å, B₂ at 1.0 Å, B₂ at 2.4 Å", "on_the_relaxed_bare_face": "each element's outermost atom lies at a depth of 0.0 Å for B and 0.4 Å for Ru", "note": "The lattice lengths are the unstrained crystal's, and the bare levels the strained film's.", "bare_work_function_eV": 5.35}, "fit": "4 cells of RuB₂(110) on 6 of K₂HgO₂(001), with [1-10] along [1-10], in 89.2 Å² and 210 atoms; the film is strained by +1.3% and +0.0% in the plane and −0.3% along its normal", "values": {"electron_barrier_eV": 2.57, "hole_barrier_eV": 0.71, "work_of_separation_J_per_m2": 0.41, "shortest_distance_across_A": 3.18, "interface_dipole_eV": 2.22}, "standard_errors": {}, "definitions": {"electron_barrier_eV": "The substrate's conduction edge less the Fermi level.", "hole_barrier_eV": "The Fermi level less the substrate's valence edge.", "work_of_separation_J_per_m2": "The energy to part the interface into two relaxed slabs, with the film still strained.", "shortest_distance_across_A": "The shortest distance between an atom of the substrate and one of the film.", "interface_dipole_eV": "How far joining raises the film's levels against the substrate's, from where a common vacuum level puts them."}, "search": ["the learned potential PET-MAD, with D3's dispersion, relaxed 32 placings, and has a work of separation of 0.61 J/m² for this one", "K₂HgO₂ ends, before relaxing and in one cell of its face, in K, O at 0.4 Å, Hg at 2.4 Å", "RuB₂ ends, before relaxing and in one cell of its face, in B₂, Ru₂ at 0.5 Å, B₂ at 1.0 Å, B₂ at 2.4 Å"], "other_endings": [], "bonding": "shortest distance across 3.18 Å (B–K, the film's atom first); contacts within 1.17 times their covalent radii and 0.7 Å of both atoms' shortest: B–K 4.5 per nm² at 3.18–3.34 Å, Ru–K 11.2 per nm² at 3.59–4.02 Å", "structure": {"cell_A": [[3.856, 3.856, 0.0], [-11.568, 11.568, 0.0], [0.0, 0.0, 46.08]], "symbols": "K O Hg O K K O Hg O K K O Hg O K K O Hg O K K O Hg O K K O Hg O K K O Hg O K K O Hg O K K O Hg O K K O Hg O K K O Hg O K K O Hg O K K O Hg O K K O Hg O K K O Hg O K K O Hg O K K O Hg O K K O Hg O K B B Ru Ru B B B B Ru Ru B B B B Ru Ru B B B B Ru Ru B B B B Ru Ru B B B B Ru Ru B B B B Ru Ru B B B B Ru Ru B B B B Ru Ru B B B B Ru Ru B B B B Ru Ru B B B B Ru Ru B B B B Ru Ru B B B B Ru Ru B B B B Ru Ru B B B B Ru Ru B B B B Ru Ru B B B B Ru Ru B B B B Ru Ru B B B B Ru Ru B B", "substrate_atoms": 90, "positions_from_the_learned_potential_A": [[-5.78, 9.64, 7.01], [-7.7, 7.72, 7.43], [-7.71, 7.71, 9.41], [-3.86, 11.57, 11.38], [-5.78, 9.64, 11.77], [-7.71, 7.71, 14.0], [-5.78, 9.64, 14.4], [-5.78, 9.64, 16.38], [-5.78, 9.64, 18.37], [-7.71, 7.71, 18.76], [-5.78, 9.64, 21.0], [-7.71, 7.71, 21.34], [-7.71, 7.72, 23.32], [-7.71, 7.73, 25.27], [-5.79, 9.67, 25.78], [-9.63, 9.64, 7.01], [-7.7, 11.57, 7.43], [-7.71, 11.57, 9.41], [-7.72, 11.57, 11.38], [-9.64, 9.64, 11.77], [-7.71, 11.57, 14.0], [-5.78, 13.5, 14.4], [-5.78, 13.5, 16.38], [-9.64, 9.64, 18.37], [-7.71, 11.57, 18.76], [-5.78, 13.5, 21.0], [-7.71, 11.57, 21.35], [-7.74, 11.58, 23.34], [-7.75, 11.58, 25.29], [-5.83, 13.51, 25.8], [-1.92, 5.79, 7.01], [-3.85, 3.86, 7.43], [-3.85, 3.86, 9.41], [-0.01, 7.71, 11.38], [-1.93, 5.78, 11.77], [-0.0, 7.71, 14.0], [-1.93, 5.78, 14.4], [-1.93, 5.78, 16.38], [-1.93, 5.78, 18.37], [-0.0, 7.71, 18.76], [-1.93, 5.78, 21.0], [-3.85, 3.86, 21.36], [0.01, 7.69, 23.34], [0.02, 7.67, 25.29], [-1.9, 5.74, 25.8], [-5.78, 5.79, 7.01], [-3.85, 7.72, 7.43], [-3.85, 7.71, 9.41], [-3.86, 7.71, 11.38], [-5.78, 5.78, 11.77], [-3.86, 7.71, 14.0], [-1.93, 9.64, 14.4], [-5.78, 5.78, 16.38], [-5.78, 5.78, 18.37], [-3.86, 7.71, 18.76], [-5.78, 5.78, 21.0], [-3.85, 7.72, 21.34], [-3.84, 7.72, 23.32], [-3.83, 7.72, 25.27], [-5.75, 5.78, 25.78], [-9.63, 13.5, 7.01], [-11.56, 11.57, 7.43], [-11.56, 11.57, 9.41], [3.85, 3.86, 11.38], [1.93, 1.93, 11.77], [0.0, 0.0, 14.0], [-9.64, 13.5, 14.4], [1.93, 1.93, 16.38], [1.93, 1.93, 18.37], [0.0, 0.0, 18.76], [1.93, 1.93, 21.0], [0.0, 0.0, 21.37], [3.84, 3.86, 23.35], [3.81, 3.84, 25.3], [1.88, 1.92, 25.88], [-1.92, 1.93, 7.01], [0.01, 3.86, 7.43], [0.0, 3.86, 9.41], [-0.01, 3.86, 11.38], [-1.93, 1.93, 11.77], [-0.0, 3.86, 14.0], [1.93, 5.78, 14.4], [1.93, 5.78, 16.38], [-1.93, 1.93, 18.37], [-0.0, 3.86, 18.76], [1.93, 5.78, 21.0], [0.0, 3.86, 21.37], [0.0, 3.84, 23.35], [-0.01, 3.81, 25.3], [1.93, 5.74, 25.88], [-10.22, 12.83, 39.06], [-7.45, 13.92, 39.07], [-9.39, 10.81, 38.69], [2.1, 3.18, 38.69], [-8.59, 12.78, 38.43], [-11.35, 11.68, 38.43], [-9.15, 13.86, 36.79], [-10.28, 11.13, 36.79], [-8.29, 11.91, 36.29], [3.2, 4.27, 36.29], [-7.52, 13.89, 35.85], [-10.24, 12.76, 35.85], [-8.08, 14.92, 34.37], [-9.21, 12.2, 34.37], [-7.22, 12.98, 33.9], [0.41, 1.49, 33.9], [-10.31, 11.11, 33.43], [-9.17, 13.84, 33.43], [-10.86, 12.15, 31.94], [-8.14, 13.28, 31.95], [-10.01, 10.2, 31.51], [1.48, 2.56, 31.51], [-9.23, 12.18, 31.01], [-8.11, 14.91, 31.01], [-9.78, 13.28, 29.33], [-7.01, 14.37, 29.35], [-8.9, 11.32, 29.08], [2.6, 3.67, 29.1], [-8.13, 13.22, 28.76], [-10.92, 12.14, 28.73], [-1.54, 4.15, 39.06], [1.23, 5.24, 39.07], [-0.72, 2.14, 38.69], [-0.79, 6.07, 38.69], [0.08, 4.11, 38.43], [-2.68, 3.01, 38.43], [-0.48, 5.18, 36.79], [-1.6, 2.45, 36.79], [0.38, 3.24, 36.29], [0.31, 7.17, 36.29], [1.16, 5.22, 35.85], [-1.56, 4.08, 35.85], [0.6, 6.25, 34.37], [-0.53, 3.53, 34.37], [1.46, 4.31, 33.9], [-2.48, 4.38, 33.9], [-1.63, 2.44, 33.43], [-0.49, 5.16, 33.43], [-2.18, 3.47, 31.94], [0.54, 4.61, 31.95], [-1.34, 1.52, 31.51], [-1.41, 5.45, 31.51], [-0.55, 3.5, 31.01], [0.57, 6.24, 31.01], [-1.1, 4.61, 29.34], [1.67, 5.69, 29.34], [-0.23, 2.64, 29.09], [-0.29, 6.57, 29.09], [0.53, 4.55, 28.74], [-2.25, 3.48, 28.76], [-4.43, 7.04, 39.06], [-1.67, 8.13, 39.07], [-3.61, 5.03, 38.69], [-3.68, 8.96, 38.69], [-2.81, 7.0, 38.43], [-5.57, 5.9, 38.43], [-3.37, 8.07, 36.79], [-4.49, 5.34, 36.79], [-2.51, 6.13, 36.29], [-2.58, 10.06, 36.29], [-1.74, 8.11, 35.85], [-4.46, 6.97, 35.85], [-2.29, 9.14, 34.37], [-3.43, 6.42, 34.37], [-1.44, 7.2, 33.9], [-5.38, 7.27, 33.9], [-4.52, 5.33, 33.43], [-3.39, 8.05, 33.43], [-5.08, 6.36, 31.95], [-2.35, 7.5, 31.95], [-4.23, 4.41, 31.52], [-4.3, 8.34, 31.52], [-3.45, 6.39, 31.02], [-2.32, 9.13, 31.02], [-3.99, 7.49, 29.38], [-1.23, 8.58, 29.34], [-3.13, 5.53, 29.11], [-3.19, 9.45, 29.12], [-2.37, 7.44, 28.75], [-5.14, 6.37, 28.78], [-7.32, 9.94, 39.06], [-4.56, 11.03, 39.07], [-6.5, 7.92, 38.69], [-6.57, 11.85, 38.69], [-5.7, 9.89, 38.43], [-8.46, 8.79, 38.43], [-6.26, 10.96, 36.79], [-7.38, 8.24, 36.79], [-5.4, 9.02, 36.29], [-5.47, 12.95, 36.29], [-4.63, 11.0, 35.85], [-7.35, 9.87, 35.85], [-5.18, 12.03, 34.37], [-6.32, 9.31, 34.37], [-4.33, 10.09, 33.9], [-8.27, 10.16, 33.9], [-7.42, 8.22, 33.43], [-6.28, 10.95, 33.43], [-7.97, 9.26, 31.95], [-5.25, 10.39, 31.95], [-7.12, 7.31, 31.52], [-7.2, 11.23, 31.52], [-6.34, 9.29, 31.02], [-5.22, 12.02, 31.02], [-6.89, 10.38, 29.34], [-4.12, 11.47, 29.38], [-6.01, 8.42, 29.11], [-6.08, 12.34, 29.12], [-5.25, 10.33, 28.78], [-8.03, 9.24, 28.75]], "relaxed_positions_A": [[-5.78, 9.64, 7.01], [-7.7, 7.72, 7.43], [-7.71, 7.71, 9.41], [-3.86, 11.57, 11.38], [-5.78, 9.64, 11.77], [-7.71, 7.71, 14.0], [-5.78, 9.64, 14.4], [-5.78, 9.64, 16.38], [-5.78, 9.64, 18.37], [-7.71, 7.71, 18.76], [-5.78, 9.64, 21.0], [-7.71, 7.71, 21.36], [-7.73, 7.71, 23.32], [-7.75, 7.7, 25.28], [-5.82, 9.62, 25.76], [-9.63, 9.64, 7.01], [-7.7, 11.57, 7.43], [-7.71, 11.57, 9.41], [-7.72, 11.57, 11.38], [-9.64, 9.64, 11.77], [-7.71, 11.57, 14.0], [-5.78, 13.5, 14.4], [-5.78, 13.5, 16.38], [-9.64, 9.64, 18.37], [-7.71, 11.57, 18.76], [-5.78, 13.5, 21.0], [-7.71, 11.57, 21.36], [-7.74, 11.57, 23.32], [-7.75, 11.56, 25.27], [-5.83, 13.5, 25.8], [-1.92, 5.79, 7.01], [-3.85, 3.86, 7.43], [-3.85, 3.86, 9.41], [-0.01, 7.71, 11.38], [-1.93, 5.78, 11.77], [0.0, 7.71, 14.0], [-1.93, 5.78, 14.4], [-1.93, 5.78, 16.38], [-1.93, 5.78, 18.37], [0.0, 7.71, 18.76], [-1.93, 5.78, 21.0], [-3.85, 3.85, 21.36], [0.0, 7.69, 23.33], [-0.0, 7.67, 25.28], [-1.92, 5.74, 25.8], [-5.78, 5.79, 7.01], [-3.85, 7.72, 7.43], [-3.85, 7.71, 9.41], [-3.86, 7.71, 11.38], [-5.78, 5.78, 11.77], [-3.86, 7.71, 14.0], [-1.93, 9.64, 14.4], [-5.78, 5.78, 16.38], [-5.78, 5.78, 18.37], [-3.86, 7.71, 18.76], [-5.78, 5.78, 21.0], [-3.85, 7.71, 21.36], [-3.86, 7.69, 23.33], [-3.87, 7.68, 25.28], [-5.8, 5.75, 25.76], [-9.63, 13.5, 7.01], [-11.56, 11.57, 7.43], [-11.56, 11.57, 9.41], [3.85, 3.86, 11.38], [1.93, 1.93, 11.77], [0.0, 0.0, 14.0], [-9.64, 13.5, 14.4], [1.93, 1.93, 16.38], [1.93, 1.93, 18.37], [0.0, 0.0, 18.76], [1.93, 1.93, 21.0], [0.0, 0.0, 21.37], [3.84, 3.85, 23.34], [3.83, 3.84, 25.29], [1.89, 1.92, 25.84], [-1.92, 1.93, 7.01], [0.01, 3.86, 7.43], [0.0, 3.86, 9.41], [-0.01, 3.86, 11.38], [-1.93, 1.93, 11.77], [0.0, 3.86, 14.0], [1.93, 5.78, 14.4], [1.93, 5.78, 16.38], [-1.93, 1.93, 18.37], [0.0, 3.86, 18.76], [1.93, 5.78, 21.0], [0.0, 3.86, 21.37], [-0.0, 3.84, 23.34], [-0.01, 3.83, 25.29], [1.93, 5.75, 25.85], [-10.21, 12.83, 39.13], [-7.44, 13.92, 39.13], [-9.39, 10.82, 38.75], [2.11, 3.18, 38.75], [-8.59, 12.79, 38.5], [-11.35, 11.69, 38.5], [-9.15, 13.86, 36.86], [-10.27, 11.13, 36.86], [-8.29, 11.92, 36.35], [3.21, 4.28, 36.36], [-7.52, 13.9, 35.92], [-10.23, 12.76, 35.92], [-8.07, 14.93, 34.44], [-9.21, 12.21, 34.44], [-7.22, 12.99, 33.97], [0.41, 1.49, 33.97], [-10.3, 11.12, 33.5], [-9.16, 13.84, 33.5], [-10.85, 12.15, 32.01], [-8.13, 13.29, 32.01], [-10.01, 10.2, 31.56], [1.48, 2.57, 31.57], [-9.22, 12.2, 31.06], [-8.09, 14.92, 31.06], [-9.77, 13.27, 29.44], [-7.01, 14.38, 29.45], [-8.9, 11.31, 29.18], [2.59, 3.67, 29.18], [-8.14, 13.24, 28.78], [-10.9, 12.14, 28.76], [-1.54, 4.16, 39.13], [1.23, 5.25, 39.13], [-0.71, 2.14, 38.75], [-0.78, 6.08, 38.75], [0.09, 4.11, 38.5], [-2.67, 3.01, 38.5], [-0.47, 5.19, 36.86], [-1.6, 2.46, 36.86], [0.39, 3.24, 36.35], [0.32, 7.17, 36.36], [1.16, 5.23, 35.92], [-1.56, 4.09, 35.92], [0.61, 6.25, 34.44], [-0.53, 3.53, 34.44], [1.46, 4.31, 33.97], [-2.48, 4.39, 33.97], [-1.63, 2.45, 33.5], [-0.49, 5.17, 33.5], [-2.17, 3.48, 32.01], [0.54, 4.62, 32.01], [-1.33, 1.53, 31.56], [-1.41, 5.46, 31.57], [-0.54, 3.52, 31.06], [0.59, 6.25, 31.06], [-1.09, 4.6, 29.45], [1.66, 5.69, 29.44], [-0.22, 2.63, 29.18], [-0.3, 6.57, 29.18], [0.53, 4.56, 28.76], [-2.23, 3.47, 28.78], [-4.43, 7.05, 39.13], [-1.66, 8.14, 39.13], [-3.6, 5.03, 38.75], [-3.68, 8.97, 38.75], [-2.8, 7.0, 38.5], [-5.56, 5.91, 38.5], [-3.36, 8.08, 36.86], [-4.49, 5.35, 36.86], [-2.5, 6.13, 36.35], [-2.58, 10.06, 36.36], [-1.73, 8.12, 35.92], [-4.45, 6.98, 35.92], [-2.29, 9.14, 34.44], [-3.42, 6.42, 34.44], [-1.43, 7.2, 33.97], [-5.37, 7.28, 33.97], [-4.52, 5.34, 33.5], [-3.38, 8.06, 33.5], [-5.06, 6.37, 32.01], [-2.35, 7.51, 32.01], [-4.22, 4.42, 31.57], [-4.3, 8.35, 31.57], [-3.43, 6.41, 31.07], [-2.3, 9.14, 31.07], [-3.98, 7.49, 29.46], [-1.23, 8.59, 29.44], [-3.12, 5.52, 29.19], [-3.2, 9.46, 29.19], [-2.36, 7.46, 28.77], [-5.12, 6.37, 28.8], [-7.32, 9.94, 39.13], [-4.55, 11.03, 39.13], [-6.5, 7.93, 38.75], [-6.57, 11.86, 38.75], [-5.69, 9.9, 38.5], [-8.46, 8.8, 38.5], [-6.25, 10.97, 36.86], [-7.38, 8.24, 36.86], [-5.4, 9.03, 36.35], [-5.47, 12.96, 36.36], [-4.62, 11.01, 35.92], [-7.34, 9.87, 35.92], [-5.18, 12.04, 34.44], [-6.31, 9.32, 34.44], [-4.32, 10.1, 33.97], [-8.26, 10.17, 33.97], [-7.41, 8.23, 33.5], [-6.27, 10.95, 33.5], [-7.96, 9.26, 32.01], [-5.24, 10.4, 32.01], [-7.11, 7.31, 31.57], [-7.19, 11.24, 31.57], [-6.33, 9.31, 31.07], [-5.2, 12.03, 31.07], [-6.88, 10.38, 29.44], [-4.12, 11.48, 29.46], [-6.01, 8.42, 29.19], [-6.09, 12.35, 29.19], [-5.24, 10.35, 28.8], [-8.01, 9.25, 28.77]], "largest_force_eV_per_A": 0.016}, "run_times": ["structure search with the learned potential PET-MAD and D3 (210 atoms): 433 s on 16 vCPUs (AMD EPYC).", "r²SCAN+rVV10 potentials and edges of a bulk crystal in our DFT code (5 atoms): 7 s on 16 vCPUs (AMD EPYC).", "HSE06 band edges of a bulk crystal in our DFT code (5 atoms): 10 s on 16 vCPUs (AMD EPYC).", "r²SCAN+rVV10 relaxation of a slab in our DFT code, 3 runs (90 to 210 atoms): 100 to 1,326 s each on 16 vCPUs (AMD EPYC, Intel Xeon).", "r²SCAN+rVV10 single point of a slab in our DFT code, 3 runs (90 to 210 atoms): 88 to 509 s each on 16 vCPUs (AMD EPYC, Intel Xeon)."]}